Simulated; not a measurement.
{"formula": "SrY2Ni9", "space_group": "R-3m", "property": "plasma frequency and Fermi velocity", "method": {"name": "r²SCAN", "program": "The DFT code and BoltzTraP2 26.3.1", "known_error": "In our tests on 28 metals, its plasma frequencies missed the measured ones by 13% in the median and were mostly too high, most of all in the magnets Fe and FeSn, at 1.7 and 2.6 times the measured."}, "notes": ["BoltzTraP2 interpolated the bands from 396 irreducible k-points. The sums over the Fermi surface are at 300 K, without spin–orbit coupling. The plasma frequency is Drude's, unscreened. All electrons are taken to have one mean free path λ, which isn't calculated. Correlations that make electrons heavier are left out.", "These are the figures of the magnetic order that is given, and can change much with that order."], "caution": "The crystal's structure or ground state is in some doubt; see the notes after the results.", "values": {"plasma_frequency_eV": 2.84, "rms_fermi_velocity_1e5_m_per_s": 2.46, "resistivity_times_mean_free_path_1e-16_ohm_m2": 16.3, "lowest_plasma_frequency_eV": 2.39, "highest_plasma_frequency_eV": 3.04, "resistivity_times_mean_free_path_along_best_axis_1e-16_ohm_m2": 14.8, "resistivity_times_mean_free_path_along_worst_axis_1e-16_ohm_m2": 20.3, "spin_polarisation_of_current_percent": -2}, "structure": {"cell": {"a": 5.01, "c": 24.013}, "sites": [["Sr", "3a", 0, 0, 0], ["Y", "6c", 0, 0, 0.1391], ["Ni", "3b", 0, 0, 0.5], ["Ni", "6c", 0, 0, 0.3325], ["Ni", "18h", 0.1662, 0.8338, 0.2508]], "relaxed_in": "r²SCAN", "starting_structure": "a guess, made by putting other elements into a known structure and scaling its cell"}, "ground_state": {"method": "r²SCAN", "program": "dft", "energy_above_hull_meV_per_atom": 74, "magnetic_order": "ferromagnetic"}, "notes_on_the_results": {"notes": ["The plasma frequency is 3.04 eV in the ab plane and 2.39 along c, with a root mean square of 2.84.", "The resistivity times λ is 14.8 × 10⁻¹⁶ Ω m² in the ab plane and 20.3 along c, with a harmonic mean of 16.3.", "The mean plasma frequency is 1.99 eV for the majority spin and 2.03 eV for the minority spin, which add in squares. In these sums the two spins have 0.26 and 0.48 states per eV and atom, with root-mean-square velocities of 2.93 and 2.18 × 10⁵ m/s. With one relaxation time, the current's spin polarisation is 2%, in favour of the minority spin.", "The remaining notes are on the crystal's structure and ground state.", "DFT often gives a metal weak moments that the real one lacks, so this one's may not be real."]}, "run_times": {"this_property": ["r²SCAN single point with band energies, 5 runs (12 atoms, 512 k-points, spin-polarised): from 14 s (bands at 58 k-points) to 56 s (bands at 320 k-points) on 16 vCPUs, summing to 3.0 min.", "BoltzTraP2, band interpolation and Boltzmann transport, 3 runs (12 atoms): from 6 s (18 bands, 58 irreducible k-points) to 7 s (19 bands, 396 irreducible k-points) on 4 vCPUs (AMD EPYC), summing to 20 s.", "Together these used 50 vCPU-minutes."]}}